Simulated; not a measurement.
{"film": "amorphous In–Zn oxide (In:Zn = 1:5)", "defect": "one added F", "series": "Added F atoms in amorphous In–Zn oxide (In:Zn = 1:5), from site to site", "method": "Plane-wave PAW DFT in our DFT code, at the one k-point (¼, ¼, ¼) and at the film's own fixed lattice. r²SCAN found the structures, with the middle of a smooth cutoff at 330 eV in the searches and then at 540 eV. HSE06, DD-PBE0 and HISS are single points at those structures, at 510 eV. DD-PBE0 has 1/ε∞ = 0.253 of exact exchange, by the film's calculated ε∞, and HISS is a double range-separated hybrid. An even number of electrons was relaxed without spin, and then tested for a lower magnetic state in r²SCAN, but not in the hybrids. \"HSE06, relaxed\" is no single point, but has each structure converged again in HSE06. At each charge DFT relaxed starting structures about the site. Where a first round of those gave a form of the wanted sort, with an even number of electrons, a learned potential proposed more. The lowest form of that sort was taken, which needn't be the lowest in the cell. Where hops were searched, it then settled, step by step, into any lower minimum that it reaches with its charge kept, either over less than 0.2 eV or, if that minimum is no hop away, by a way no higher than its lowest hop. The film wasn't annealed about it. Only the ion F⁻ was searched, between the film's atoms or in the place of an O that it pushes out. The first starts lay within about 3.5 Å of the chosen O, and were followed wherever they relaxed to. A hop moves the defect by over 1.5 Å, or changes which anions are bonded to each other. It keeps its charge all the way, and in r²SCAN has a barrier back of at least 0.15 eV. Ways on which the charge leaves for a band weren't aimed at, and don't count. A move of under 2.5 Å counts only if the ion both loses a metal and gains one. Changing places with an O was hardly searched. A hop may only cross the void that it's in, and leaving that can take several times as much, so the lowest doesn't show how mobile it is. A hop's barrier is r²SCAN's highest saddle over the start, with no zero-point energy or correction for images. Where it has several, those within 0.1 eV of that one were tested too, and some lower ones, as where its prefactor is large. Its rate adds the waiting time over any of them that lengthens the wait by a quarter or more in some method. An untested one may still be the slowest. A rate is along that one way, and counts no time in any minimum but the start. A hop's end may fall further. A single hop may be undone, so these aren't the activation energies of diffusion. Climbing-image nudged elastic bands (NEBs) ran towards the likeliest neighbouring minima. A saddle was sought at each hump, and any that converged was relaxed down both sides, until saddles, or NEBs with no hump, joined the two ends, or a few rounds had run. The lowest hops found are given, with each sort of end in turn. Rates are from harmonic transition-state theory with quantum modes and no thermal expansion, times Skodje and Truhlar's tunnelling factor for a parabolic barrier. A prefactor is one saddle's rate divided by exp(−barrier/kT), so it includes the zero-point energy, which the barrier leaves out. Every method's rate has r²SCAN's prefactor, in which any other mode within 15 cm⁻¹ of zero counts as 15. The modes are the whole cell's, at the lower cutoff. Structures and charges are r²SCAN's. A way that was still unjoined after a few rounds of NEBs was dropped, unless those put it under every joined hop, in which case more were run. In, Ga and Zn count as bonded to O, F or N within 2.65, 2.35 and 2.5 Å, and to Cl within 0.35 more. Two anions are bonded within 2.1 Å, or 2.3 with Cl. A metal's count of O leaves out an added O₂. Its bond to O is broken or made if it passes that length by 0.15 Å on both sides.", "film's_making": "The film is modelled by 6 cubic, periodic and stoichiometric cells of 150 atoms, with no surface and no hydrogen of their own. A learned potential cooled each from a melt, at 30 K/ps from 1,900 to 700 K, at no pressure. Most compositions were cooled more slowly, but those like this one then tend to crystallise. 2 more of this film's cells were dropped for beginning to crystallise. r²SCAN relaxed the cells to zero pressure, though a cube keeps a shear stress of about 1 GPa, and aged them: it put a vacancy (neutral, and +2) or a proton at each O, or a hydride beside each metal atom, relaxed, undid that and relaxed again, and kept any form that was over 0.04 eV lower with no O–O or metal–metal bond. A wider search can still find lower ones. A sputtered or ALD film isn't made so, and its structure may differ.", "known_errors": "At 14 sites of seven such defects in two compositions, r²SCAN's search was repeated with about twice the starts and paths. Two, of F and Cl in an O's place, found lower starts and hadn't ended. Of the others' 14 lowest barriers, eight stayed within 0.05 eV, and six fell, by 3 to 23%, so a lower hop is often missed. Converged again in cells four times as large, in r²SCAN at the lower cutoff, 13 barriers moved by 0.06 eV (root mean square; 4% of their mean), and one of them by about 20%. Another, which moves 26 atoms, didn't converge there. At the same structures, 94 r²SCAN barriers, none of them O₂'s, differed in VASP by 0.05 eV (root mean square; 4% of their mean), and the oxide ion's by 9%. Against the RPA at the same structures, 131 barriers of F, Cl, N₂ and the oxide ion differed by 8% in r²SCAN, 4% in HSE06, 5% in DD-PBE0 and 14% in HISS (root mean squares, over their mean of 1.3 eV). These defects' prefactors weren't tested, and nor was the harmonic approximation.", "lab_check": "We know of no measured barrier or rate that is surely this defect's, so these values are unchecked.", "cell": {"atoms": "In12 Zn60 O78", "side_Å": 12.18, "film's_density_g/cm³": 5.92}, "site": "cell 5, site 147, an O that was chosen at random, apart from its cell's others", "charges": [{"charge": "−1", "start": {"it_is": "a fluoride ion", "its_anions": [{"atom": "F", "its_metals_(and_how_many_O_each_has)": "In at 2.13 Å (5 O), In at 2.38 Å (5 O)", "Bader_charge_e": -0.81}]}, "search": "21 relaxations at neighbouring places, 33 NEBs and 25 saddles, some of which may be the same", "hops": [{"hop": "F moves to another place", "its_move_Å": 4.36, "its_metals": {"kept": "none", "lost": "In2", "gained": "InZn2"}, "saddles_on_the_way": 3, "film's_change": {"furthest_move": "F by 4.36 Å", "move_over_0.5_Å": "1 F, 5 O and 4 Zn", "bonds_broken": "7 Zn–O", "bonds_made": "1 In–O and 7 Zn–O"}, "saddle": {"its_unstable_mode_moves_most": "F", "its_anions": [{"atom": "F", "its_metals_(and_how_many_O_each_has)": "Zn at 1.94 Å (3 O), Zn at 2.17 Å (3 O), In at 2.21 Å (4 O), In at 2.60 Å (6 O)", "Bader_charge_e": -0.8}], "atoms_within_3.5_Å_of_the_moving_F_xyz": "F 0.00 0.00 0.00; Zn -0.94 1.66 0.34; Zn -1.66 -1.24 -0.63; In 1.55 0.84 -1.33; O 2.38 0.01 0.43; O -0.62 -2.31 0.58; O -2.47 0.54 0.06; In 1.51 -2.10 0.34; O 0.52 -0.44 -2.56; O 0.29 2.53 -0.92; O -0.09 0.23 2.95; Zn 1.81 0.22 2.42; Zn -0.66 -1.69 2.58; O 1.62 -1.84 2.47", "imaginary_wavenumber_cm⁻¹": 32}, "end": {"it_is": "a fluoride ion", "its_anions": [{"atom": "F", "its_metals_(and_how_many_O_each_has)": "Zn at 2.06 Å (3 O), In at 2.19 Å (4 O), Zn at 2.44 Å (4 O)", "Bader_charge_e": -0.82}]}, "end_over_the_start_eV": {"r²SCAN": 0.89, "HSE06": 1.0, "DD-PBE0": 1.01, "HISS": 1.31, "HSE06, relaxed": 1.0}, "barrier_eV": {"r²SCAN": 1.69, "HSE06": 1.75, "DD-PBE0": 1.75, "HISS": 1.85, "HSE06, relaxed": 1.75}, "barrier's_range_across_methods": {"eV": 0.16, "percent_of_their_mean": 9}, "zero-point_change_eV": -0.02, "rates": {"100 °C": {"prefactor_THz": 17.0, "log10_of_the_rate_per_second": {"r²SCAN": -9.6, "HSE06": -10.4, "DD-PBE0": -10.4, "HISS": -11.8, "HSE06, relaxed": -10.4}, "range_in_decades": 2.2}, "250 °C": {"prefactor_THz": 17.0, "log10_of_the_rate_per_second": {"r²SCAN": -3.0, "HSE06": -3.6, "DD-PBE0": -3.6, "HISS": -4.6, "HSE06, relaxed": -3.6}, "range_in_decades": 1.6}, "400 °C": {"prefactor_THz": 17.0, "log10_of_the_rate_per_second": {"r²SCAN": 0.6, "HSE06": 0.1, "DD-PBE0": 0.1, "HISS": -0.7, "HSE06, relaxed": 0.1}, "range_in_decades": 1.2}}}, {"hop": "F moves to another place", "its_move_Å": 4.31, "its_metals": {"kept": "none", "lost": "In2", "gained": "Zn3"}, "saddles_on_the_way": 2, "film's_change": {"furthest_move": "F by 4.31 Å", "move_over_0.5_Å": "1 F, 4 O and 3 Zn", "bonds_broken": "4 Zn–O", "bonds_made": "1 In–O and 4 Zn–O"}, "saddle": {"its_unstable_mode_moves_most": "F", "its_anions": [{"atom": "F", "its_metals_(and_how_many_O_each_has)": "Zn at 1.99 Å (3 O), In at 2.13 Å (5 O), Zn at 2.48 Å (4 O), In at 2.51 Å (6 O)", "Bader_charge_e": -0.8}], "atoms_within_3.5_Å_of_the_moving_F_xyz": "F 0.00 0.00 0.00; Zn 0.19 -1.88 -0.62; In 1.59 1.09 -0.90; O -1.42 0.12 1.87; O 1.05 -0.80 -2.08; Zn -2.47 -0.13 0.07; In -0.79 2.19 0.94; O 0.00 2.42 -1.15; Zn -0.44 -1.48 2.36; O 1.43 2.05 1.35; O 0.48 -2.69 1.14; O -2.70 1.81 0.20; O -1.49 -2.67 -1.12; O 3.46 0.50 0.02", "imaginary_wavenumber_cm⁻¹": 93}, "end": {"it_is": "a fluoride ion", "its_anions": [{"atom": "F", "its_metals_(and_how_many_O_each_has)": "Zn at 2.09 Å (4 O), Zn at 2.11 Å (4 O), Zn at 2.32 Å (4 O)", "Bader_charge_e": -0.81}]}, "end_over_the_start_eV": {"r²SCAN": 0.76, "HSE06": 0.78, "DD-PBE0": 0.78, "HISS": 0.91, "HSE06, relaxed": 0.78}, "barrier_eV": {"r²SCAN": 2.38, "HSE06": 2.45, "DD-PBE0": 2.46, "HISS": 2.73, "HSE06, relaxed": 2.45}, "barrier's_range_across_methods": {"eV": 0.35, "percent_of_their_mean": 14}, "zero-point_change_eV": -0.08, "rates": {"100 °C": {"prefactor_THz": 4400.0, "log10_of_the_rate_per_second": {"r²SCAN": -16.5, "HSE06": -17.4, "DD-PBE0": -17.6, "HISS": -21.2, "HSE06, relaxed": -17.5}, "range_in_decades": 4.7}, "250 °C": {"prefactor_THz": 3500.0, "log10_of_the_rate_per_second": {"r²SCAN": -7.4, "HSE06": -8.0, "DD-PBE0": -8.2, "HISS": -10.7, "HSE06, relaxed": -8.1}, "range_in_decades": 3.3}, "400 °C": {"prefactor_THz": 3200.0, "log10_of_the_rate_per_second": {"r²SCAN": -2.3, "HSE06": -2.8, "DD-PBE0": -2.9, "HISS": -4.9, "HSE06, relaxed": -2.9}, "range_in_decades": 2.6}}, "notes": ["Its prefactor is unusually large, as the modes are much softer at the saddle. The harmonic rate may be too high, or another of its saddles may limit it."]}], "barriers_of_the_other_hops_that_were_found,_in_r²SCAN_at_the_lower_cutoff_eV": [2.4, 2.47, 2.5, 2.59]}], "note_on_the_runs": "A run of rough relaxations has up to four, with the time of all and the steps of the longest.", "run_times": ["rough r²SCAN relaxations of a search, in our DFT code, 6 runs (151 atoms): 142 to 554 s each on 4 vCPUs (AMD EPYC, AMD EPYC 9755).", "rough r²SCAN bands, with their saddles and descents, in our DFT code, 33 runs (151 atoms): 195 to 4,633 s each on 4 vCPUs (AMD EPYC, AMD EPYC 9755, Intel Xeon).", "r²SCAN saddle search and single point, in our DFT code, 2 runs (151 atoms): 416 to 543 s each on 8 vCPUs (Intel Xeon).", "single points in HSE06, DD-PBE0, HISS, with the search for lower states, in our DFT code, 4 runs (151 atoms): 35 to 51 s each on one H100.", "HSE06 saddle search and single point, in our DFT code, 2 runs (151 atoms): 22 to 26 s each on one H100.", "r²SCAN relaxation and single point, in our DFT code, 2 runs (151 atoms): 293 to 300 s each on 8 vCPUs (Intel Xeon).", "HSE06 relaxation and single point, in our DFT code, 2 runs (151 atoms): 21 to 30 s each on one H100.", "the whole cell's rough r²SCAN force constants, by finite differences, in our DFT code, 3 runs (151 atoms): 147 to 178 s each on one H100."]}